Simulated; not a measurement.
{"formula": "Ni2Al9", "space_group": "P2_1/c", "property": "plasma frequency and Fermi velocity", "method": {"name": "r²SCAN", "program": "The DFT code and BoltzTraP2 26.3.1", "known_error": "In our tests on 28 metals, its plasma frequencies missed the measured ones by 13% in the median and were mostly too high, most of all in the magnets Fe and FeSn, at 1.7 and 2.6 times the measured."}, "notes": ["BoltzTraP2 interpolated the bands from 3724 irreducible k-points. The sums over the Fermi surface are at 300 K, without spin–orbit coupling. The plasma frequency is Drude's, unscreened. All electrons are taken to have one mean free path λ, which isn't calculated. Correlations that make electrons heavier are left out."], "structure": {"cell": {"a": 6.154, "b": 6.205, "c": 8.614, "beta": 96.62}, "sites": [["Ni", "4e", 0.2658, 0.1217, 0.8354], ["Al", "2a", 0, 0, 0], ["Al", "4e", 0.089, 0.7121, 0.2322], ["Al", "4e", 0.2076, 0.1109, 0.5443], ["Al", "4e", 0.3907, 0.7013, 0.4941], ["Al", "4e", 0.4035, 0.0264, 0.2667]], "relaxed_in": "r²SCAN", "starting_structure": "a guess, made by putting other elements into another crystal's structure, and relaxing or resizing it with learned potentials"}, "values": {"plasma_frequency_eV": 4.78, "rms_fermi_velocity_1e5_m_per_s": 6.17, "resistivity_times_mean_free_path_1e-16_ohm_m2": 14.4, "lowest_plasma_frequency_eV": 4.22, "highest_plasma_frequency_eV": 5.47, "resistivity_times_mean_free_path_along_best_axis_1e-16_ohm_m2": 11.4, "resistivity_times_mean_free_path_along_worst_axis_1e-16_ohm_m2": 17.3}, "ground_state": {"method": "r²SCAN", "program": "dft", "energy_above_hull_meV_per_atom": 10, "magnetic_order": "none"}, "notes_on_the_results": {"notes": ["The plasma frequency is 5.47 eV at 15° from c, 4.56 at 15° from the normal to the bc plane and 4.22 along b, with a root mean square of 4.78. On their own k-mesh, these sums have 0.34 states per eV and atom at the Fermi level.", "The resistivity times λ is 11.4 × 10⁻¹⁶ Ω m² at 15° from c, 16.1 at 15° from the normal to the bc plane and 17.3 along b, with a harmonic mean of 14.4."]}, "run_times": {"this_property": ["r²SCAN single point with band energies, 13 runs (22 atoms, 150 k-points): from 16 s (bands at 73 k-points) to 45 s (bands at 931 k-points) on 16 vCPUs (AMD EPYC), summing to 6.6 min.", "BoltzTraP2, band interpolation and Boltzmann transport, 4 runs (22 atoms): from 4 s (7 bands, 73 irreducible k-points) to 11 s (8 bands, 1,328 irreducible k-points) on 4 vCPUs (Intel Xeon), summing to 26 s.", "BoltzTraP2, band interpolation and Boltzmann transport (22 atoms, 8 bands, 3,724 irreducible k-points): 35 s on 32 vCPUs (AMD EPYC).", "Together these used 2.1 vCPU-hours."]}}